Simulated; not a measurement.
{"title": "Ca dissolved in Ta₄N₅", "series": ["Ca in conducting nitrides, between the sites", "Ca in conducting nitrides, on a metal's site", "Guests in Ta₄N₅, between the sites", "Guests in Ta₄N₅, on the Ta site"], "method": "Plane-wave PAW DFT in our DFT code, in a neutral periodic cell of the ideal crystal, of fixed size, at 0 K, with no zero-point energy or spin–orbit coupling. The learned potential PET-MAD-S 1.6 proposed starting structures, and gives none of the values. r²SCAN relaxed them with quicker settings: a 2×2×2 k-mesh, a smearing of 0.2 eV, coarser grids, larger cores for a host's late metals, and plane waves that fade out around 390 eV. r²SCAN's energies are single points at those structures, on a 5×5×5 mesh (interpolated from a coarser one) with that cutoff at 510 eV and a search for lower electronic and magnetic states, and are extrapolated from a smearing of 0.1 eV to none. PBEsol, RPBE and optB86b-vdW gave single points on the coarse mesh, with spin only where r²SCAN has moments and with those structures stretched to each one's own lattice, and take r²SCAN's correction for the mesh. Tantalum has 13 valence electrons.", "definitions": "A solution energy is that of putting one guest atom in the crystal, and is positive where that costs energy. The guest comes from face-centred cubic Ca. A removed host atom goes to a reservoir at either of two limits. Each is where the host meets that pure element (body-centred cubic Ta; N₂ gas) or, if that comes first, where the other element's vacancies cost nothing. Each method has its own limits, which are named as in r²SCAN. These are outer bounds, which ignore antisites, the host's other compounds and any that the guest would form. A relaxation volume is by how much the defect would swell the crystal at a fixed shape (which the bulk modulus also assumes), from the cell's pressure. The strain energy is roughly what that swelling would take off the solution energy, and hasn't been taken off. A route's highest saddle includes the making of any vacancy, and so is its activation energy in equilibrium, along its easiest direction. Routes and sites that aren't listed aren't compared, and may be lower.", "known_errors": "These solution energies haven't been checked against measurements. Interstitials' barriers in compounds haven't been checked against measurements. In tests, a final mesh 1.6 times as dense moved 9 solution energies by 0.03 eV on average (0.9% of their size, and 0.06 eV at most). Cells of twice the size moved 15 solution energies by 0.05 eV on average (1.4% of their size, and 0.19 eV at most). VASP in our DFT code's place moved 9 solution energies by 0.01 eV on average (0.3% of their size, and 0.03 eV at most).", "host": {"name": "Ta₄N₅", "structure": "rock salt with ordered vacancies on a fifth of the metal sites", "space_group": "I4/m (87)", "r²SCAN lattice constants, Å": [6.864, 6.864, 4.267], "r²SCAN bulk modulus, GPa": 311, "supercell": "135 sites, at least 12.6 Å from their images", "formation energy, eV per atom": {"r²SCAN": -1.26, "PBEsol": -1.26, "RPBE": -0.89, "optB86b-vdW": -1.26}, "r²SCAN mean Bader charges, e": {"Ta": 2.19, "N": -1.75}, "r²SCAN chemical potentials, in eV from the pure elements'": {"Ta-rich": {"Ta": 0.0, "N": -2.27}, "N-rich (where Ta vacancies cost nothing)": {"Ta": -1.96, "N": -0.7}}}, "sites": {"on the Ta site": {"solution energy, eV": {"against pure Ta": {"r²SCAN": 0.4, "PBEsol": 0.96, "RPBE": 0.71, "optB86b-vdW": 0.62}, "Ta-rich": {"r²SCAN": 0.4, "PBEsol": 0.96, "RPBE": 0.71, "optB86b-vdW": 0.62}, "N-rich (where Ta vacancies cost nothing)": {"r²SCAN": -1.56, "PBEsol": -1.88, "RPBE": -1.06, "optB86b-vdW": -1.93}}, "agreement": "r²SCAN, PBEsol, RPBE and optB86b-vdW put its value against pure Ta from 0.40 to 0.96 eV, a spread of 140% of r²SCAN's value.", "in r²SCAN": {"guest's nearest atoms' distances, Å": {"N": [2.22, 2.24, 2.24, 2.25, 2.26, 2.3]}, "guest's Bader charge, e": 1.34, "guest's Bader volume, Å³": 9.4, "guest's moment, μB": 0.0, "relaxation volume, Å³": 6.2, "those distances in the perfect crystal, Å": {"N": [2.07, 2.14, 2.14, 2.17, 2.2, 2.21]}, "guest's distance from the site, Å": 0.12, "largest move of a host atom, Å": 0.18, "strain energy of the fixed cell, eV": 0.02, "atoms around the guest (x y z from it, Å)": "N 0.75 2.09 0.00; N 0.09 -0.13 -2.23; N 0.10 -0.13 2.23; N -2.09 0.83 0.00; N -0.55 -2.19 0.00; N 2.18 -0.74 0.00; Ta -1.99 0.57 -2.15; Ta -1.99 0.57 2.15; Ta 2.64 1.44 0.00; Ta -1.11 2.81 0.00; Ta -0.72 -2.12 -2.17; Ta -0.72 -2.12 2.18; Ta 2.24 -0.67 -2.08; Ta 2.24 -0.67 2.08; Ta 1.51 -2.84 0.00"}}, "added, as an interstitial": {"solution energy, eV": {"r²SCAN": 0.29, "PBEsol": -0.01, "RPBE": 0.73, "optB86b-vdW": -0.09}, "agreement": "r²SCAN, PBEsol, RPBE and optB86b-vdW put it from -0.09 to 0.73 eV, a spread of 283% of r²SCAN's value, and differ on its sign.", "in r²SCAN": {"form": "The guest lies off the sites, 2.13 Å from the nearest.", "guest's nearest atoms' distances, Å": {"N": [2.26, 2.26, 2.26, 2.26, 2.27, 2.27]}, "guest's Bader charge, e": 1.28, "guest's Bader volume, Å³": 9.3, "guest's moment, μB": 0.0, "relaxation volume, Å³": 10.2, "atoms around the guest (x y z from it, Å)": "N -2.16 0.66 0.00; N 2.16 -0.66 0.00; N -0.66 -2.16 0.00; N 0.66 2.16 0.00; N 0.00 0.00 2.27; N 0.00 0.00 -2.27; Ta -1.97 0.76 2.23; Ta -0.76 -1.97 -2.23; Ta 0.76 1.97 -2.23; Ta 1.97 -0.76 2.23; Ta 1.97 -0.76 -2.23; Ta 0.76 1.97 2.23; Ta -0.76 -1.97 2.23; Ta -1.97 0.76 -2.23; Ta 2.80 1.54 0.00; Ta -1.54 2.80 0.01; Ta 1.54 -2.80 0.00; Ta -2.80 -1.54 0.00", "strain energy of the fixed cell, eV": 0.07}}}, "compared": {"Ta-rich": {"lowest of these sites": {"r²SCAN": "interstitial", "PBEsol": "interstitial", "RPBE": "Ta site", "optB86b-vdW": "interstitial"}, "each route's highest saddle over the guest on its lowest site, eV": {"as an interstitial": {"r²SCAN": 5.04, "PBEsol": 5.67, "RPBE": 4.89, "optB86b-vdW": 5.4}}}, "N-rich (where Ta vacancies cost nothing)": {"lowest of these sites": {"r²SCAN": "Ta site", "PBEsol": "Ta site", "RPBE": "Ta site", "optB86b-vdW": "Ta site"}, "each route's highest saddle over the guest on its lowest site, eV": {"as an interstitial": {"r²SCAN": 6.89, "PBEsol": 7.54, "RPBE": 6.66, "optB86b-vdW": 7.23}}}}, "run_times": ["r²SCAN relaxation of the perfect supercell, in our DFT code (135 atoms): 188 s on 16 vCPUs (AMD EPYC).", "r²SCAN single points at the full cutoff, on the fine mesh with a search for lower electronic states, and on the coarse mesh, in our DFT code (135 atoms): 647 s on 16 vCPUs (AMD EPYC).", "single points in PBEsol, RPBE, optB86b-vdW, in our DFT code (135 atoms): 196 s on 8 vCPUs (AMD EPYC).", "relaxations of a reference crystal or molecule in each functional, in our DFT code, 8 runs (1 to 9 atoms): 5 to 170 s each on 8 vCPUs (AMD EPYC).", "a search for single sites' forms with the learned potential PET-MAD-S 1.6, which only proposes structures (135 atoms): 89 s on 4 vCPUs (AMD EPYC).", "r²SCAN relaxations of one site, in our DFT code (135 atoms): 244 s on 8 vCPUs (AMD EPYC 9755).", "r²SCAN single points at the full cutoff, on the fine mesh with a search for lower electronic states, and on the coarse mesh, in our DFT code, 5 runs (135 to 136 atoms): 38 to 53 s each on one H100.", "single points in PBEsol, RPBE, optB86b-vdW, in our DFT code, 2 runs (135 to 136 atoms): 11 to 33 s each on one H100.", "a search for forms and paths with the learned potential PET-MAD-S 1.6, which only proposes structures, 2 runs (136 atoms): 2,150 to 3,114 s each on 8 vCPUs (AMD EPYC, Intel Xeon).", "a stretch of the search for the lowest path, which is many r²SCAN relaxations and elastic bands, in our DFT code, 3 runs (136 atoms): 317 to 434 s each on one H100.", "a search for forms and paths with the learned potential PET-OMat-S 1.0, which only proposes structures (136 atoms): 1,341 s on 8 vCPUs (Intel Xeon)."]}